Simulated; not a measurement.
{"material": "Pnnm RuSb₂(110) on F-43m SiC(110)", "family": "junctions of semiconductors and insulators", "design": {"substrate": "SiC", "film": "RuSb2", "fit": 1}, "method": "One abrupt interface between two stoichiometric slabs in vacuum, at 0 K, with the film strained to the substrate. Each crystal was relaxed beforehand in r²SCAN+rVV10 in VASP. The learned potential PET-MAD ranked its faces and endings, and with D3 chose the arrangement, and but for a ferromagnet set the film's thinning and inner displacements and each slab's far face, which DFT holds as they are. r²SCAN+rVV10 in our DFT code (PAW, 480 eV, dipole correction) relaxed up to 6 Å on each side of the interface, and the same atoms of each slab alone, for up to three pairs of endings. The values are those of the pair with the highest work of separation less what its two cuts cost in the potential. Band edges are those of the unstrained bulk crystals in HSE06, plus any spin–orbit shift from r²SCAN in VASP, lined up by the atoms' potentials in each slab's middle, and followed to the interface along any field there.", "check_against_measurements": {"summary": "The valence offsets were compared with published measurements on 103 pairs, whatever face was measured, and the conduction offsets on 40, many of them derived from measured gaps. They were 0.91 and 0.93 eV off (root mean square). Half of the valence offsets were within 0.38 eV, but 19 missed by over 1 eV, and the worst by 3.9 eV. Sorted afterwards, those with a face that is said to be made neutral by a partly filled plane, or with a warning of a field, did no better than predicting no change, and those with a gap of over 6 eV were about 1.2 eV off. The work and the dipole are unchecked. About a fifth of the library was added after this comparison: most of its magnets, ordered alloys and semimetals, every crystal of over 24 atoms, and those with Pr, Nd or a noble gas.", "properties": {"valence offset": {"bar": "missed, with a mean error in a change of 0.92 eV, against a bar of 0.35 and 1.76 for predicting no change", "least_change_taken_as_resolved": "0.95 eV"}, "conduction offset": {"bar": "missed, with a mean error in a change of 0.70 eV, against a bar of 0.35 and 1.42 for predicting no change", "least_change_taken_as_resolved": "0.95 eV"}}}, "known_limit": "Our DFT code often warns that a k-mesh, which is shifted off Γ, lacks the crystal's symmetry. For 107 bulk crystals with that warning, the HSE06 gaps were within 0.1 eV of VASP's. Its effect on the slabs is untested.", "warnings": ["Nothing tests whether the two crystals would react, or whether this interface could be grown. Other faces, endings or oxygen contents can give very different values."], "caution": "Some of these results are doubtful; see the notes after them.", "substrate": {"formula": "SiC", "space_group": "F-43m", "lattice_lengths_A": [4.35, 4.35, 4.35], "face": "(110)", "cells_in_the_ending": 1, "outer_planes_before_relaxing": "SiC, SiC at 1.5 Å", "hse06_gap_eV": 2.22, "spin_orbit_coupling_included": false, "bare_ionisation_energy_eV": 6.71, "bare_electron_affinity_eV": 4.49}, "film": {"formula": "RuSb2", "space_group": "Pnnm", "lattice_lengths_A": [5.96, 6.696, 3.201], "face": "(110)", "cells_in_the_ending": 1, "outer_planes_before_relaxing": "Sb, Sb at 1.3 Å, Ru₂ at 2.0 Å, Sb at 2.8 Å", "hse06_gap_eV": 0.52, "spin_orbit_coupling_included": true, "bare_ionisation_energy_eV": 4.89, "bare_electron_affinity_eV": 4.37}, "fit": "1 cell of RuSb₂(110) on 2 of SiC(110), with [001] along [1-10], in 26.8 Å² and 78 atoms; the film is strained by −2.9% and −3.9% in the plane and +1.5% along its normal", "values": {"valence_offset_eV": 0.76, "conduction_offset_eV": -0.94, "work_of_separation_J_per_m2": 2.13, "shortest_distance_across_A": 2.17, "interface_dipole_eV": -1.06, "alignment": "straddling (type I), with the lower conduction edge in RuSb₂ and the higher valence edge in RuSb₂"}, "standard_errors": {}, "definitions": {"valence_offset_eV": "The film's valence edge less the substrate's.", "conduction_offset_eV": "The film's conduction edge less the substrate's.", "work_of_separation_J_per_m2": "The energy to part the interface into two relaxed slabs, with the film still strained.", "shortest_distance_across_A": "The shortest distance between an atom of the substrate and one of the film.", "interface_dipole_eV": "How far joining raises the film's levels against the substrate's, from where a common vacuum level puts them."}, "search": ["the learned potential PET-MAD, with D3's dispersion, relaxed 32 placings, and has a work of separation of 2.04 J/m² for this one", "SiC ends, before relaxing and in one cell of its face, in SiC, SiC at 1.5 Å", "RuSb₂ ends, before relaxing and in one cell of its face, in Sb, Sb at 1.3 Å, Ru₂ at 2.0 Å, Sb at 2.8 Å"], "other_endings": [], "bonding": "shortest distance across 2.17 Å (Sb–C, the film's atom first); contacts within 1.17 times their covalent radii and 0.7 Å of both atoms' shortest: Sb–C 3.7 per nm² at 2.17 Å, Sb–Si 7.5 per nm² at 2.62–2.78 Å", "structure": {"cell_A": [[3.076, 0.0, 0.0], [0.0, 8.701, 0.0], [0.0, 0.0, 53.76]], "symbols": "Si C Si C Si C Si C Si C Si C Si C Si C Si C Si C Si C Si C Si C Si C Si C Si C Si C Si C Si C Si C Si C Si C Si C Si C Sb Sb Ru Ru Sb Sb Sb Sb Ru Ru Sb Sb Sb Sb Ru Ru Sb Sb Sb Sb Ru Ru Sb Sb Sb Sb Ru Ru Sb Sb", "substrate_atoms": 48, "positions_from_the_learned_potential_A": [[1.53, 1.95, 7.08], [3.07, 1.13, 6.84], [3.08, 0.0, 8.31], [1.54, 3.29, 8.35], [1.54, 2.17, 9.92], [3.07, 1.08, 9.89], [3.08, 0.0, 11.43], [1.54, 3.27, 11.44], [1.54, 2.18, 12.97], [0.0, 1.09, 12.97], [0.0, 0.0, 14.51], [1.54, 3.26, 14.51], [1.54, 2.18, 16.05], [0.0, 1.09, 16.05], [0.0, 0.0, 17.59], [1.54, 3.26, 17.59], [1.54, 2.18, 19.13], [3.07, 1.09, 19.12], [0.01, 0.01, 20.66], [1.53, 3.25, 20.67], [1.56, 2.18, 22.26], [0.0, 1.1, 22.2], [2.99, 8.69, 23.69], [1.63, 3.27, 23.75], [1.53, 6.3, 7.08], [3.07, 5.48, 6.84], [3.08, 4.35, 8.31], [1.54, 7.64, 8.35], [1.54, 6.52, 9.92], [3.07, 5.43, 9.89], [3.08, 4.35, 11.43], [1.54, 7.62, 11.44], [1.54, 6.53, 12.97], [0.0, 5.44, 12.97], [0.0, 4.35, 14.51], [1.54, 7.61, 14.51], [1.54, 6.53, 16.05], [0.0, 5.44, 16.05], [0.0, 4.35, 17.59], [1.54, 7.61, 17.59], [1.54, 6.52, 19.12], [3.08, 5.43, 19.12], [3.07, 4.33, 20.66], [1.54, 7.62, 20.64], [1.52, 6.52, 22.15], [3.07, 5.44, 22.19], [0.1, 4.22, 23.67], [1.45, 7.64, 23.65], [1.26, 6.82, 46.92], [2.8, 2.79, 46.04], [1.26, 0.83, 45.2], [2.8, 5.27, 45.27], [2.8, 7.67, 44.29], [1.26, 4.68, 43.18], [1.26, 1.88, 42.8], [2.8, 7.58, 41.51], [1.26, 5.66, 40.68], [2.8, 1.31, 40.69], [2.8, 3.74, 39.85], [1.26, 0.77, 38.6], [1.26, 6.7, 38.25], [2.8, 3.73, 36.99], [1.26, 1.81, 36.16], [2.8, 6.16, 36.17], [2.8, 8.59, 35.33], [1.26, 5.63, 34.08], [1.26, 2.85, 33.73], [2.8, 8.59, 32.47], [1.26, 6.67, 31.64], [2.8, 2.32, 31.65], [2.8, 4.75, 30.81], [1.27, 1.76, 29.54], [1.24, 7.68, 29.23], [2.83, 4.62, 27.98], [1.31, 2.71, 27.14], [2.77, 7.08, 27.21], [2.86, 0.81, 26.17], [1.21, 6.22, 25.29]], "relaxed_positions_A": [[1.53, 1.95, 7.08], [3.07, 1.13, 6.84], [3.08, 0.0, 8.31], [1.54, 3.29, 8.35], [1.54, 2.17, 9.92], [3.07, 1.08, 9.89], [3.08, 0.0, 11.43], [1.54, 3.27, 11.44], [1.54, 2.18, 12.97], [0.0, 1.09, 12.97], [0.0, 0.0, 14.51], [1.54, 3.26, 14.51], [1.54, 2.18, 16.05], [0.0, 1.09, 16.05], [0.0, 0.0, 17.59], [1.54, 3.26, 17.59], [1.54, 2.18, 19.13], [3.08, 1.09, 19.13], [0.01, 0.01, 20.66], [1.54, 3.25, 20.68], [1.57, 2.19, 22.27], [0.01, 1.1, 22.21], [2.98, 8.7, 23.71], [1.67, 3.27, 23.77], [1.53, 6.3, 7.08], [3.07, 5.48, 6.84], [3.08, 4.35, 8.31], [1.54, 7.64, 8.35], [1.54, 6.52, 9.92], [3.07, 5.43, 9.89], [3.08, 4.35, 11.43], [1.54, 7.62, 11.44], [1.54, 6.53, 12.97], [0.0, 5.44, 12.97], [0.0, 4.35, 14.51], [1.54, 7.61, 14.51], [1.54, 6.53, 16.05], [0.0, 5.44, 16.05], [0.0, 4.35, 17.59], [1.54, 7.61, 17.59], [1.54, 6.52, 19.12], [3.08, 5.44, 19.13], [3.07, 4.34, 20.67], [1.55, 7.62, 20.65], [1.53, 6.52, 22.16], [3.08, 5.45, 22.21], [0.14, 4.23, 23.68], [1.43, 7.63, 23.66], [1.21, 6.81, 46.95], [2.75, 2.78, 46.07], [1.21, 0.82, 45.24], [2.74, 5.26, 45.3], [2.74, 7.66, 44.32], [1.21, 4.67, 43.22], [1.2, 1.87, 42.83], [2.74, 7.57, 41.54], [1.2, 5.65, 40.71], [2.74, 1.3, 40.72], [2.74, 3.73, 39.89], [1.2, 0.76, 38.63], [1.2, 6.69, 38.28], [2.74, 3.72, 37.02], [1.2, 1.8, 36.19], [2.74, 6.15, 36.2], [2.74, 8.58, 35.37], [1.2, 5.62, 34.11], [1.2, 2.84, 33.76], [2.74, 8.58, 32.5], [1.2, 6.66, 31.68], [2.74, 2.31, 31.68], [2.74, 4.74, 30.85], [1.21, 1.75, 29.57], [1.17, 7.66, 29.26], [2.77, 4.61, 28.0], [1.26, 2.7, 27.17], [2.71, 7.08, 27.23], [2.82, 0.79, 26.19], [1.13, 6.25, 25.31]], "largest_force_eV_per_A": 0.017}, "notes_on_the_results": {"warnings": ["Alone, the slab of RuSb₂ has states deep in its gap, as a face that isn't fully reconstructed does. Its bare levels, the dipole and the work may therefore be far from a real surface's.", "The joined cell has next to no gap in r²SCAN, so the offsets depend on how the states there are filled."]}, "run_times": ["structure search with the learned potential PET-MAD and D3 (78 atoms): 186 s on 16 vCPUs (Intel Xeon).", "r²SCAN+rVV10 potentials and edges of a bulk crystal in our DFT code, 2 runs (2 to 6 atoms): 5 to 6 s each on 16 vCPUs (AMD EPYC, Intel Xeon).", "HSE06 band edges of a bulk crystal in our DFT code, 2 runs (2 to 6 atoms): 8 to 38 s each on 16 vCPUs (Intel Xeon).", "r²SCAN+rVV10 relaxation of a slab in our DFT code, 3 runs (30 to 78 atoms): 40 to 182 s each on 16 vCPUs (AMD EPYC, Intel Xeon).", "r²SCAN+rVV10 single point of a slab in our DFT code, 3 runs (30 to 78 atoms): 27 to 126 s each on 16 vCPUs (AMD EPYC)."]}